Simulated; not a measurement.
{"subject": "Diffusion of W's own atoms along the Σ11 (332)[1-10] symmetric tilt boundary of W (bcc)", "series": ["Solutes and the host's own atoms diffusing along the Σ11 (332)[1-10] symmetric tilt boundary of W (bcc), in which the moving element changes", "Diffusion of the host's own atoms along grain boundaries of W (bcc), in which the boundary changes", "Diffusion of the host's own atoms along the Σ11 (332)[1-10] symmetric tilt boundary of metals, in which the host changes"], "method": "Plane-wave PAW r²SCAN, at a cutoff of 330 eV, with no spin–orbit coupling, zero-point energy, tunnelling or entropy. The periodic cell has 152 sites and one defect, 10.4 Å from its images. Its size is fixed, as are the atoms at its second boundary, 13.1 Å away. The perfect crystal's cell has 128 sites, and meshes that are about as dense. A learned potential proposed the defect's forms and the hops between them, some of several atoms at once, within about 4.5 Å of the boundary. An optimiser of ours then relaxed on r²SCAN's forces the forms that might be lowest, and the forms and saddles of the lowest routes, aiming at 0.03 eV/Å, on 4 k-points and with a Gaussian smearing of 0.25 eV. Those runs had no spin. Hops in which atoms pass from site to site in a ring round the cell were left out. Each relaxed hop was traced from end to end, in steps that move no atom by more than about 1 Å, so a short one may have no points but its ends and its top. No frequencies were calculated. Each energy is a single point on 21 k-points, with a search for lower electronic states, extrapolated from a smearing of 0.15 eV. There the program solves a few k-points and interpolates to the rest, and the search's trials take a coarser mesh. The other methods are such single points on r²SCAN's deciding structures, on 21 k-points, scaled to their own volume of W: PBEsol (330 eV, lengths × 0.9952) and RPBE (330 eV, lengths × 1.0091). Lengths, charges and moments are r²SCAN's. A route is a chain of hops that carries the defect on without end, at least partly along the named direction, and its migration barrier is its highest point over that defect's lowest form. An activation energy adds the cost of forming that defect, with the host's atoms taken from or given to the perfect crystal.", "known_errors": "In random cases without a gap, a second search, twice as hard and on another potential, changed the easiest direction's value by 0.03 eV on average (2% of the mean value), and by over 0.1 eV in 4 of 32, and the other direction's by 0.02 eV on average (1% of the mean value), and by over 0.1 eV in 3 of 32. In tests, mostly of metals' grain boundaries, a new search in a cell of about twice the area changed the easiest direction's value by 0.15 eV on average (8% of the mean value), and by over 0.1 eV in 7 of 12, and the other direction's by 0.13 eV on average (6% of the mean value), and by over 0.1 eV in 3 of 11. One ordered boundary or interface at 0 K isn't a real one, which is more disordered and has many routes.", "lab_check": "This sort missed its lab check, of activation energies in metals. Differences between guests in one metal were off by 0.41 eV, or 148% of their measured size. Differences between metals' self-diffusion were off by 0.50 eV, or 54% of their measured size. Most guests' measurements are of the triple product, which includes segregation, and were compared with the route's top over the guest in the perfect crystal. The median of three of our higher-energy boundaries stood for a polycrystal. Each was taken in its easiest direction, though a real polycrystal needs the harder ones too.", "clean_boundary": {"method": "r²SCAN", "crystal": "bcc", "sigma": 11, "disorientation_deg": 50.48, "energy_J_m2": 2.578, "excess_volume_A": 0.26, "work_of_separation_J_m2": 5.22, "roomiest_hole_radius_A": 2.06, "roomiest_hole_radius_in_the_bulk_A": 1.77, "repeat_in_coincidence_cells": 1, "found_by": "A search of 6,143 trials on interatomic potentials, ranked by the learned PET-MAD, varied the grains' slide, the boundary's number of atoms and its repeat, at the crystal's composition. r²SCAN relaxed the lowest candidates, and this is the lowest of those that ended soundly, or the simplest that ties with it. Another form lies within 3% of its energy."}, "in_the_perfect_crystal": [{"defect": "the W vacancy", "searched": {"PET-MAD": {"starts": 5, "forms": 1, "paths": 2}, "r²SCAN": {"forms": 1, "paths": 1}}, "forms": [{"form": "A", "emptiest_W_site_before_it_was_emptied": {"neighbours_A": {"W": [2.74, 2.74, 2.74, 2.74, 2.74, 2.74, 2.74, 2.74, 3.17, 3.17, 3.17, 3.17, 3.17, 3.17]}, "next_atom_beyond_those_A": 4.48, "Voronoi_volume_A3": 15.9}, "nearest_atom_to_that_site_now_A": 2.72, "over_the_lowest_form_eV": {"r²SCAN": 0.0}}], "formation_energy_eV": {"r²SCAN": 3.56, "PBEsol": 3.39, "RPBE": 3.18}, "main_hops": [{"hop": 1, "between_forms": ["A", "A"], "atoms_that_move_A": [["W", 2.7]], "W_at_the_top": {"neighbours_A": {"W": [2.67, 2.67, 2.67, 2.68, 2.68, 2.68]}, "next_atom_beyond_those_A": 3.37, "Voronoi_volume_A3": 19.6, "Bader_charge_e": 0.11}, "top_over_its_two_ends_eV": {"r²SCAN": [1.92, 1.92]}, "top_over_the_lowest_form_eV": {"r²SCAN": 1.92}}], "lowest_route_in_any_direction": {"hops_in_a_repeat": 1, "repeat_A": 2.74, "highest_hop": 1, "migration_barrier_eV": {"r²SCAN": 1.92, "PBEsol": 1.76, "RPBE": 1.69}}}, {"defect": "the W interstitial", "searched": {"PET-MAD": {"starts": 35, "forms": 3, "paths": 283}, "r²SCAN": {"forms": 3, "paths": 4, "further_tops_looked_at": 34}}, "forms": [{"form": "A", "W_atom_farthest_off_a_site": {"neighbours_A": {"W": [2.24, 2.29, 2.51, 2.64, 2.64, 2.77, 2.77]}, "next_atom_beyond_those_A": 3.02, "Voronoi_volume_A3": 14.1, "from_the_nearest_W_site_A": 1.12, "Bader_charge_e": -0.31}, "host_atoms_well_off_their_sites": 2, "over_the_lowest_form_eV": {"r²SCAN": 0.0}}, {"form": "B", "W_atom_farthest_off_a_site": {"neighbours_A": {"W": [2.23, 2.29, 2.51, 2.63, 2.64, 2.77, 2.78]}, "next_atom_beyond_those_A": 3.04, "Voronoi_volume_A3": 14.1, "from_the_nearest_W_site_A": 1.12, "Bader_charge_e": -0.31}, "host_atoms_well_off_their_sites": 2, "over_the_lowest_form_eV": {"r²SCAN": 0.0}}, {"form": "C", "W_atom_farthest_off_a_site": {"neighbours_A": {"W": [2.23, 2.29, 2.51, 2.63, 2.65, 2.76, 2.78]}, "next_atom_beyond_those_A": 3.02, "Voronoi_volume_A3": 14.1, "from_the_nearest_W_site_A": 1.12, "Bader_charge_e": -0.31}, "host_atoms_well_off_their_sites": 2, "over_the_lowest_form_eV": {"r²SCAN": 0.0}}], "formation_energy_eV": {"r²SCAN": 11.02, "PBEsol": 10.66, "RPBE": 10.24}, "main_hops": [{"hop": 1, "between_forms": ["C", "C"], "atoms_that_move_A": [["W", 1.17], ["W", 1.17], ["W", 0.89], ["W", 0.89]], "W_at_the_top": {"neighbours_A": {"W": [2.27, 2.27, 2.57, 2.57, 2.7, 2.7, 2.83, 2.84]}, "next_atom_beyond_those_A": 3.3, "Voronoi_volume_A3": 14.1, "Bader_charge_e": -0.35}, "top_over_its_two_ends_eV": {"r²SCAN": [0.07, 0.07]}, "top_over_the_lowest_form_eV": {"r²SCAN": 0.07}}], "lowest_route_in_any_direction": {"hops_in_a_repeat": 2, "repeat_A": 10.98, "highest_hop": 1, "migration_barrier_eV": {"r²SCAN": 0.07, "PBEsol": 0.03, "RPBE": 0.05}}}], "at_the_boundary": [{"defect": "the W vacancy", "searched": {"PET-MAD": {"starts": 30, "forms": 12, "paths": 120}, "r²SCAN": {"forms": 7, "paths": 6, "further_tops_looked_at": 4}}, "forms": [{"form": "A", "emptiest_W_site_before_it_was_emptied": {"height_A": 0.64, "neighbours_A": {"W": [2.57, 2.6, 2.67, 2.68, 2.7, 2.88, 2.93, 2.93, 3.02, 3.08, 3.14, 3.18]}, "next_atom_beyond_those_A": 4.06, "Voronoi_volume_A3": 16.1}, "nearest_atom_to_that_site_now_A": 2.34, "over_the_lowest_form_eV": {"r²SCAN": 0.0}}, {"form": "B", "emptiest_W_site_before_it_was_emptied": {"height_A": 1.9, "neighbours_A": {"W": [2.57, 2.68, 2.7, 2.7, 2.72, 2.73, 2.78, 2.86, 3.09, 3.1, 3.14, 3.15]}, "next_atom_beyond_those_A": 3.71, "Voronoi_volume_A3": 15.8}, "nearest_atom_to_that_site_now_A": 2.24, "over_the_lowest_form_eV": {"r²SCAN": 0.3}}, {"form": "C", "emptiest_W_site_before_it_was_emptied": {"height_A": 1.9, "neighbours_A": {"W": [2.57, 2.68, 2.7, 2.7, 2.72, 2.73, 2.78, 2.86, 3.09, 3.1, 3.14, 3.15]}, "next_atom_beyond_those_A": 3.71, "Voronoi_volume_A3": 15.8}, "nearest_atom_to_that_site_now_A": 2.24, "over_the_lowest_form_eV": {"r²SCAN": 0.39}}, {"form": "D", "emptiest_W_site_before_it_was_emptied": {"height_A": 1.9, "neighbours_A": {"W": [2.57, 2.68, 2.7, 2.7, 2.72, 2.73, 2.78, 2.86, 3.09, 3.1, 3.14, 3.15]}, "next_atom_beyond_those_A": 3.71, "Voronoi_volume_A3": 15.8}, "nearest_atom_to_that_site_now_A": 2.22, "over_the_lowest_form_eV": {"r²SCAN": 0.41}}, {"form": "E", "emptiest_W_site_before_it_was_emptied": {"height_A": 3.19, "neighbours_A": {"W": [2.6, 2.7, 2.72, 2.73, 2.74, 2.75, 2.75, 2.76, 3.15, 3.15, 3.16, 3.16, 3.25, 3.3]}, "next_atom_beyond_those_A": 4.39, "Voronoi_volume_A3": 15.7}, "nearest_atom_to_that_site_now_A": 2.05, "over_the_lowest_form_eV": {"r²SCAN": 0.92}}, {"form": "F", "emptiest_W_site_before_it_was_emptied": {"height_A": 1.0, "neighbours_A": {"W": [2.67, 2.68, 2.78, 2.79, 2.86, 2.87, 2.88]}, "next_atom_beyond_those_A": 3.18, "Voronoi_volume_A3": 18.1}, "nearest_atom_to_that_site_now_A": 2.44, "over_the_lowest_form_eV": {"r²SCAN": 0.97}}, {"form": "G", "emptiest_W_site_before_it_was_emptied": {"height_A": 2.47, "neighbours_A": {"W": [2.72, 2.73, 2.74, 2.75, 2.76, 2.76, 2.79, 3.02, 3.08, 3.17, 3.2, 3.2, 3.24, 3.49]}, "next_atom_beyond_those_A": 4.06, "Voronoi_volume_A3": 16.9}, "nearest_atom_to_that_site_now_A": 2.66, "over_the_lowest_form_eV": {"r²SCAN": 1.25}}], "formation_energy_eV": {"r²SCAN": 2.01, "PBEsol": 2.06, "RPBE": 1.92}, "main_hops": [{"hop": 1, "between_forms": ["C", "D"], "atoms_that_move_A": [["W", 0.33]], "W_at_the_top": {"height_A": 0.83, "neighbours_A": {"W": [2.66, 2.68, 2.77, 2.81, 2.85, 2.99, 3.08, 3.13, 3.22, 3.25, 3.27]}, "next_atom_beyond_those_A": 3.34, "Voronoi_volume_A3": 18.6, "Bader_charge_e": 0.04}, "top": "Its higher end, as no barrier was found between the two.", "top_over_its_two_ends_eV": {"r²SCAN": [0.02, 0.0]}, "top_over_the_lowest_form_eV": {"r²SCAN": 0.41}}, {"hop": 2, "between_forms": ["C", "B"], "atoms_that_move_A": [["W", 0.64]], "W_at_the_top": {"height_A": 0.74, "neighbours_A": {"W": [2.65, 2.68, 2.83, 2.86, 2.93, 2.99, 3.02, 3.04, 3.1, 3.22, 3.32]}, "next_atom_beyond_those_A": 3.36, "Voronoi_volume_A3": 18.3, "Bader_charge_e": 0.11}, "top_over_its_two_ends_eV": {"r²SCAN": [0.02, 0.12]}, "top_over_the_lowest_form_eV": {"r²SCAN": 0.42}}, {"hop": 3, "between_forms": ["A", "D"], "atoms_that_move_A": [["W", 1.99]], "W_at_the_top": {"height_A": 0.72, "neighbours_A": {"W": [2.57, 2.69, 2.69, 2.8, 2.9, 3.11, 3.11, 3.13, 3.28]}, "next_atom_beyond_those_A": 3.54, "Voronoi_volume_A3": 19.9, "Bader_charge_e": 0.09}, "top_over_its_two_ends_eV": {"r²SCAN": [1.34, 0.93]}, "top_over_the_lowest_form_eV": {"r²SCAN": 1.34}}, {"hop": 4, "between_forms": ["B", "A"], "atoms_that_move_A": [["W", 2.5]], "W_at_the_top": {"height_A": 1.37, "neighbours_A": {"W": [2.46, 2.61, 2.62, 2.72]}, "next_atom_beyond_those_A": 3.07, "Voronoi_volume_A3": 19.0, "Bader_charge_e": 0.11}, "top_over_its_two_ends_eV": {"r²SCAN": [1.09, 1.39]}, "top_over_the_lowest_form_eV": {"r²SCAN": 1.39}}, {"hop": 5, "between_forms": ["A", "F"], "atoms_that_move_A": [["W", 2.31]], "W_at_the_top": {"height_A": 0.66, "neighbours_A": {"W": [2.64, 2.67, 2.7, 2.75, 2.87, 2.88, 3.14, 3.27]}, "next_atom_beyond_those_A": 3.32, "Voronoi_volume_A3": 20.5, "Bader_charge_e": 0.05}, "top_over_its_two_ends_eV": {"r²SCAN": [1.45, 0.47]}, "top_over_the_lowest_form_eV": {"r²SCAN": 1.45}}, {"hop": 6, "between_forms": ["A", "F"], "atoms_that_move_A": [["W", 2.37]], "W_at_the_top": {"height_A": 0.68, "neighbours_A": {"W": [2.57, 2.67, 2.75, 2.78, 2.78, 2.99, 3.17, 3.2]}, "next_atom_beyond_those_A": 3.34, "Voronoi_volume_A3": 20.5, "Bader_charge_e": 0.04}, "top_over_its_two_ends_eV": {"r²SCAN": [1.48, 0.5]}, "top_over_the_lowest_form_eV": {"r²SCAN": 1.48}}], "lowest_route_along_[1-10]": {"hops_in_a_repeat": 2, "repeat_A": {"[1-10]": 4.48, "[11-3]": 0.0}, "highest_hop": 6, "migration_barrier_eV": {"r²SCAN": 1.48, "PBEsol": 1.44, "RPBE": 1.31}}, "lowest_route_along_[11-3]": {"hops_in_a_repeat": 8, "repeat_A": {"[1-10]": 0.0, "[11-3]": 5.26}, "highest_hop": 4, "migration_barrier_eV": {"r²SCAN": 1.39, "PBEsol": 1.23, "RPBE": 1.19}}}, {"defect": "the W interstitial", "searched": {"PET-MAD": {"starts": 116, "forms": 39, "paths": 1595}, "r²SCAN": {"forms": 16, "paths": 12, "further_tops_looked_at": 42}}, "forms": [{"form": "A", "W_atom_farthest_off_a_site": {"height_A": 0.81, "neighbours_A": {"W": [2.32, 2.39, 2.58, 2.65, 2.7, 2.71, 2.77, 2.84, 2.91]}, "next_atom_beyond_those_A": 3.11, "Voronoi_volume_A3": 14.3, "from_the_nearest_W_site_A": 1.82, "Bader_charge_e": -0.32}, "host_atoms_well_off_their_sites": 2, "over_the_lowest_form_eV": {"r²SCAN": 0.0}}, {"form": "B", "W_atom_farthest_off_a_site": {"height_A": 0.87, "neighbours_A": {"W": [2.32, 2.42, 2.56, 2.62, 2.72, 2.73, 2.76, 2.86, 2.91]}, "next_atom_beyond_those_A": 3.09, "Voronoi_volume_A3": 14.3, "from_the_nearest_W_site_A": 1.78, "Bader_charge_e": -0.33}, "host_atoms_well_off_their_sites": 2, "over_the_lowest_form_eV": {"r²SCAN": 0.01}}, {"form": "C", "W_atom_farthest_off_a_site": {"height_A": 0.85, "neighbours_A": {"W": [2.32, 2.41, 2.57, 2.64, 2.7, 2.7, 2.75, 2.86, 2.91]}, "next_atom_beyond_those_A": 3.11, "Voronoi_volume_A3": 14.3, "from_the_nearest_W_site_A": 1.79, "Bader_charge_e": -0.33}, "host_atoms_well_off_their_sites": 2, "over_the_lowest_form_eV": {"r²SCAN": 0.01}}, {"form": "D", "W_atom_farthest_off_a_site": {"height_A": 0.81, "neighbours_A": {"W": [2.32, 2.39, 2.59, 2.68, 2.7, 2.73, 2.73, 2.84, 2.93]}, "next_atom_beyond_those_A": 3.08, "Voronoi_volume_A3": 14.3, "from_the_nearest_W_site_A": 1.8, "Bader_charge_e": -0.33}, "host_atoms_well_off_their_sites": 2, "over_the_lowest_form_eV": {"r²SCAN": 0.08}}, {"form": "E", "W_atom_farthest_off_a_site": {"height_A": 0.83, "neighbours_A": {"W": [2.32, 2.39, 2.57, 2.66, 2.72, 2.73, 2.74, 2.84, 2.93, 3.06]}, "next_atom_beyond_those_A": 3.45, "Voronoi_volume_A3": 14.3, "from_the_nearest_W_site_A": 1.8, "Bader_charge_e": -0.32}, "host_atoms_well_off_their_sites": 2, "over_the_lowest_form_eV": {"r²SCAN": 0.13}}, {"form": "F", "W_atom_farthest_off_a_site": {"height_A": 0.46, "neighbours_A": {"W": [2.3, 2.4, 2.64, 2.66, 2.67, 2.71, 2.85, 2.95, 2.97, 3.01]}, "next_atom_beyond_those_A": 3.4, "Voronoi_volume_A3": 14.7, "from_the_nearest_W_site_A": 1.51, "Bader_charge_e": -0.28}, "host_atoms_well_off_their_sites": 1, "over_the_lowest_form_eV": {"r²SCAN": 0.15}}, {"form": "G", "W_atom_farthest_off_a_site": {"height_A": 0.5, "neighbours_A": {"W": [2.3, 2.4, 2.57, 2.64, 2.71, 2.72, 2.84, 2.86, 2.88]}, "next_atom_beyond_those_A": 3.06, "Voronoi_volume_A3": 14.4, "from_the_nearest_W_site_A": 1.56, "Bader_charge_e": -0.34}, "host_atoms_well_off_their_sites": 1, "over_the_lowest_form_eV": {"r²SCAN": 0.16}}, {"form": "H", "W_atom_farthest_off_a_site": {"height_A": 0.44, "neighbours_A": {"W": [2.3, 2.41, 2.61, 2.66, 2.66, 2.71, 2.86, 2.97, 2.98, 3.02]}, "next_atom_beyond_those_A": 3.35, "Voronoi_volume_A3": 14.7, "from_the_nearest_W_site_A": 1.49, "Bader_charge_e": -0.27}, "host_atoms_well_off_their_sites": 1, "over_the_lowest_form_eV": {"r²SCAN": 0.19}}, {"form": "I", "W_atom_farthest_off_a_site": {"height_A": 0.53, "neighbours_A": {"W": [2.31, 2.4, 2.57, 2.66, 2.71, 2.72, 2.8, 2.84, 2.88, 3.04]}, "next_atom_beyond_those_A": 3.62, "Voronoi_volume_A3": 14.3, "from_the_nearest_W_site_A": 1.59, "Bader_charge_e": -0.34}, "host_atoms_well_off_their_sites": 1, "over_the_lowest_form_eV": {"r²SCAN": 0.24}}, {"form": "J", "W_atom_farthest_off_a_site": {"height_A": 1.73, "neighbours_A": {"W": [2.51, 2.54, 2.54, 2.54, 2.66, 2.83, 2.92, 3.0, 3.03]}, "next_atom_beyond_those_A": 3.22, "Voronoi_volume_A3": 15.9, "from_the_nearest_W_site_A": 1.5, "Bader_charge_e": -0.06}, "host_atoms_well_off_their_sites": 4, "over_the_lowest_form_eV": {"r²SCAN": 0.37}}, {"form": "K", "W_atom_farthest_off_a_site": {"height_A": 1.71, "neighbours_A": {"W": [2.51, 2.54, 2.55, 2.56, 2.64, 2.82, 2.89, 3.02, 3.08]}, "next_atom_beyond_those_A": 3.24, "Voronoi_volume_A3": 15.9, "from_the_nearest_W_site_A": 1.48, "Bader_charge_e": -0.07}, "host_atoms_well_off_their_sites": 4, "over_the_lowest_form_eV": {"r²SCAN": 0.38}}, {"form": "L", "W_atom_farthest_off_a_site": {"height_A": 1.7, "neighbours_A": {"W": [2.51, 2.54, 2.55, 2.56, 2.64, 2.82, 2.9, 3.01, 3.08]}, "next_atom_beyond_those_A": 3.24, "Voronoi_volume_A3": 15.9, "from_the_nearest_W_site_A": 1.47, "Bader_charge_e": -0.07}, "host_atoms_well_off_their_sites": 4, "over_the_lowest_form_eV": {"r²SCAN": 0.39}}], "formation_energy_eV": {"r²SCAN": 2.89, "PBEsol": 2.84, "RPBE": 2.7}, "main_hops": [{"hop": 1, "between_forms": ["G", "C"], "atoms_that_move_A": [["W", 1.06]], "W_at_the_top": {"height_A": 0.87, "neighbours_A": {"W": [2.57, 2.6, 2.6, 2.62, 2.86, 3.07, 3.1, 3.15, 3.16]}, "next_atom_beyond_those_A": 3.26, "Voronoi_volume_A3": 17.4, "Bader_charge_e": 0.03}, "top": "A saddle that converged only to 0.22 eV/Å.", "top_over_its_two_ends_eV": {"r²SCAN": [0.02, 0.17]}, "top_over_the_lowest_form_eV": {"r²SCAN": 0.18}}, {"hop": 2, "between_forms": ["J", "L"], "atoms_that_move_A": [["W", 0.75]], "W_at_the_top": {"height_A": 0.68, "neighbours_A": {"W": [2.7, 2.73, 2.78, 2.78, 2.96, 3.03, 3.03, 3.12, 3.2, 3.21, 3.22]}, "next_atom_beyond_those_A": 3.46, "Voronoi_volume_A3": 18.7, "Bader_charge_e": 0.09}, "top_over_its_two_ends_eV": {"r²SCAN": [0.09, 0.06]}, "top_over_the_lowest_form_eV": {"r²SCAN": 0.45}}, {"hop": 3, "between_forms": ["C", "G"], "atoms_that_move_A": [["W", 2.08]], "W_at_the_top": {"height_A": 1.05, "neighbours_A": {"W": [2.38, 2.4, 2.55, 2.59, 2.62, 2.76, 2.91, 2.94]}, "next_atom_beyond_those_A": 3.15, "Voronoi_volume_A3": 15.4, "Bader_charge_e": -0.2}, "top_over_its_two_ends_eV": {"r²SCAN": [0.68, 0.53]}, "top_over_the_lowest_form_eV": {"r²SCAN": 0.69}}, {"hop": 4, "between_forms": ["K", "B"], "atoms_that_move_A": [["W", 1.64], ["W", 1.3]], "W_at_the_top": {"height_A": 1.21, "neighbours_A": {"W": [2.36, 2.47, 2.64, 2.75, 2.76, 2.83, 2.86, 2.93, 3.06, 3.06]}, "next_atom_beyond_those_A": 3.41, "Voronoi_volume_A3": 15.8, "Bader_charge_e": -0.19}, "top_over_its_two_ends_eV": {"r²SCAN": [0.59, 0.97]}, "top_over_the_lowest_form_eV": {"r²SCAN": 0.98}}, {"hop": 5, "between_forms": ["F", "L"], "atoms_that_move_A": [["W", 1.2], ["W", 1.19], ["W", 1.14]], "W_at_the_top": {"height_A": 1.89, "neighbours_A": {"W": [2.47, 2.53, 2.67, 2.69, 2.76, 2.79, 2.83, 2.84]}, "next_atom_beyond_those_A": 3.25, "Voronoi_volume_A3": 16.3, "Bader_charge_e": -0.13}, "top_over_its_two_ends_eV": {"r²SCAN": [0.88, 0.64]}, "top_over_the_lowest_form_eV": {"r²SCAN": 1.02}}], "lowest_route_along_[1-10]": {"hops_in_a_repeat": 7, "repeat_A": {"[1-10]": 4.48, "[11-3]": 0.0}, "highest_hop": 5, "migration_barrier_eV": {"r²SCAN": 1.02, "PBEsol": 0.97, "RPBE": 0.95}}, "lowest_route_along_[11-3]": {"hops_in_a_repeat": 4, "repeat_A": {"[1-10]": 0.0, "[11-3]": 5.26}, "highest_hop": 3, "migration_barrier_eV": {"r²SCAN": 0.69, "PBEsol": 0.6, "RPBE": 0.62}}}], "result": {"in the perfect crystal": {"carried_in_r²SCAN_by": "the W vacancy", "activation_energy_eV": {"r²SCAN": 5.49, "PBEsol": 5.15, "RPBE": 4.87}}, "along [1-10]": {"carried_in_r²SCAN_by": "the W vacancy", "activation_energy_eV": {"r²SCAN": 3.49, "PBEsol": 3.5, "RPBE": 3.23}}, "along [11-3]": {"carried_in_r²SCAN_by": "the W vacancy", "activation_energy_eV": {"r²SCAN": 3.4, "PBEsol": 3.29, "RPBE": 3.11}}, "easiest_direction_less_the_perfect_crystal_eV": {"r²SCAN": -2.09, "PBEsol": -1.86, "RPBE": -1.76}, "agreement": "The methods agree on the sign. In r²SCAN, PBEsol and RPBE the activation energy is lower along the boundary. They span 0.33 eV, or 16% of the largest.", "log10_rates": {"about": "The common logarithm of (kT/h) exp(−E/kT), per second, with that activation energy as E. The prefactor is assumed, and entropies and correlation are left out, so it may be off by a few powers of ten.", "at_100_C": {"easiest direction": {"r²SCAN": -33.0, "PBEsol": -31.5, "RPBE": -29.1, "spread": 3.9}, "perfect crystal": {"r²SCAN": -61.3, "PBEsol": -56.7, "RPBE": -52.9, "spread": 8.4}}, "at_400_C": {"easiest direction": {"r²SCAN": -12.3, "PBEsol": -11.5, "RPBE": -10.1, "spread": 2.2}, "perfect crystal": {"r²SCAN": -28.0, "PBEsol": -25.4, "RPBE": -23.3, "spread": 4.7}}}}, "structures": {"of": "the W vacancy, at the boundary, relaxed in r²SCAN", "cell_A": [[8.9633, 5.2552, 0.0], [-8.9633, 5.2552, 0.0], [0.0, 0.0, 26.1958]], "boundary_at_z_A": 13.1, "symbols": "W W W W W W W W W W W W W W W W W W W W W W W W W W W W W W W W W W W W W W W W W W W W W W W W W W W W W W W W W W W W W W W W W W W W W W W W W W W W W W W W W W W W W W W W W W W W W W W W W W W W W W W W W W W W W W W W W W W W W W W W W W W W W W W W W W W W W W W W W W W W W W W W W W W W W W W", "lowest_form_A": [[-4.38, 6.34, 0.64], [-2.14, 10.18, 1.0], [-4.33, 8.73, 1.9], [-0.15, 6.1, 24.29], [-2.34, 7.55, 25.2], [-0.1, 8.97, 25.56], [0.1, 1.09, 0.64], [2.34, 4.92, 1.0], [0.15, 3.47, 1.9], [4.33, 0.84, 24.29], [2.14, 2.29, 25.2], [4.38, 3.71, 25.56], [0.1, 6.34, 0.64], [2.34, 10.18, 1.0], [0.15, 8.73, 1.9], [4.33, 6.1, 24.29], [2.14, 7.55, 25.2], [4.38, 8.97, 25.56], [4.59, 6.34, 0.64], [6.82, 10.18, 1.0], [4.64, 8.73, 1.9], [8.81, 6.1, 24.29], [6.62, 7.55, 25.2], [8.86, 8.97, 25.56], [-2.1, 7.28, 2.48], [-4.35, 5.85, 3.2], [-2.1, 9.67, 3.84], [-4.34, 8.24, 4.56], [-2.1, 6.8, 5.21], [-4.34, 5.37, 5.89], [-2.1, 9.19, 6.57], [-4.34, 7.75, 7.28], [-2.11, 6.32, 7.94], [-4.35, 10.14, 8.58], [-2.12, 8.7, 9.32], [-4.35, 7.26, 10.03], [-2.13, 5.86, 10.69], [-4.34, 9.67, 11.2], [-2.26, 8.06, 12.39], [-0.16, 9.42, 13.7], [-2.4, 5.61, 14.0], [-0.16, 7.04, 14.97], [-2.41, 8.46, 15.53], [-0.15, 9.92, 16.27], [-2.4, 6.1, 16.88], [-0.16, 7.52, 17.62], [-2.39, 8.96, 18.26], [-0.15, 10.39, 18.95], [-2.4, 6.57, 19.62], [-0.15, 8.0, 20.31], [-2.39, 9.43, 20.99], [-0.15, 5.62, 21.64], [-2.39, 7.04, 22.36], [-0.14, 8.48, 23.0], [-2.39, 9.91, 23.72], [2.39, 2.03, 2.48], [0.14, 0.59, 3.2], [2.39, 4.41, 3.84], [0.14, 2.99, 4.55], [2.38, 1.55, 5.21], [0.14, 0.11, 5.89], [2.38, 3.93, 6.57], [0.14, 2.5, 7.24], [2.38, 1.07, 7.94], [0.14, 4.88, 8.58], [2.4, 3.44, 9.32], [0.13, 2.01, 9.91], [2.39, 0.6, 10.7], [0.16, 4.37, 11.19], [2.34, 2.85, 12.31], [0.06, 1.51, 12.44], [4.36, 4.21, 13.69], [2.15, 0.32, 14.05], [4.35, 1.77, 14.77], [2.12, 3.21, 15.52], [4.34, 4.65, 16.26], [2.1, 0.84, 16.87], [4.33, 2.26, 17.57], [2.1, 3.7, 18.26], [4.33, 5.13, 18.95], [2.1, 1.32, 19.62], [4.33, 2.74, 20.3], [2.09, 4.18, 20.99], [4.33, 0.36, 21.64], [2.09, 1.79, 22.36], [4.34, 3.22, 22.99], [2.09, 4.66, 23.72], [2.39, 7.29, 2.48], [0.14, 5.85, 3.2], [2.39, 9.67, 3.84], [0.14, 8.24, 4.55], [2.38, 6.8, 5.21], [0.14, 5.37, 5.89], [2.38, 9.19, 6.57], [0.14, 7.75, 7.24], [2.38, 6.32, 7.93], [0.14, 10.14, 8.57], [2.38, 8.72, 9.29], [0.12, 7.26, 9.9], [2.38, 5.84, 10.65], [0.11, 9.62, 11.18], [2.3, 8.24, 12.1], [0.07, 6.76, 12.44], [4.36, 9.38, 13.72], [2.12, 5.62, 14.13], [4.32, 7.04, 15.01], [2.07, 8.49, 15.55], [4.34, 9.94, 16.26], [2.09, 6.09, 16.91], [4.33, 7.53, 17.62], [2.09, 8.96, 18.27], [4.33, 10.4, 18.93], [2.09, 6.57, 19.63], [4.33, 8.01, 20.31], [2.09, 9.44, 20.99], [4.33, 5.62, 21.64], [2.09, 7.05, 22.36], [4.34, 8.48, 22.99], [2.09, 9.92, 23.72], [6.87, 7.29, 2.48], [4.62, 5.85, 3.2], [6.87, 9.67, 3.84], [4.62, 8.24, 4.56], [6.86, 6.8, 5.21], [4.62, 5.36, 5.89], [6.86, 9.19, 6.57], [4.62, 7.76, 7.25], [6.85, 6.32, 7.93], [4.62, 10.15, 8.6], [6.86, 8.72, 9.29], [4.61, 7.3, 9.93], [6.84, 5.83, 10.65], [4.62, 9.72, 11.24], [6.8, 8.25, 12.11], [4.56, 6.84, 12.47], [8.87, 9.44, 13.72], [6.6, 5.64, 14.12], [8.82, 7.05, 14.97], [6.58, 8.49, 15.55], [8.82, 9.92, 16.27], [6.57, 6.09, 16.91], [8.82, 7.52, 17.61], [6.58, 8.96, 18.27], [8.81, 10.39, 18.95], [6.57, 6.57, 19.63], [8.81, 8.0, 20.31], [6.57, 9.44, 20.99], [8.82, 5.62, 21.64], [6.57, 7.05, 22.36], [8.82, 8.48, 23.0], [6.58, 9.92, 23.72]], "top_of_the_easiest_route_A": [[-4.38, 6.34, 0.64], [-2.14, 10.18, 1.0], [-4.33, 8.73, 1.9], [-0.15, 6.1, 24.29], [-2.34, 7.55, 25.2], [-0.1, 8.97, 25.56], [0.1, 1.09, 0.64], [2.34, 4.92, 1.0], [0.15, 3.47, 1.9], [4.33, 0.84, 24.29], [2.14, 2.29, 25.2], [4.38, 3.71, 25.56], [0.1, 6.34, 0.64], [2.34, 10.18, 1.0], [0.15, 8.73, 1.9], [4.33, 6.1, 24.29], [2.14, 7.55, 25.2], [4.38, 8.97, 25.56], [4.59, 6.34, 0.64], [6.82, 10.18, 1.0], [4.64, 8.73, 1.9], [8.81, 6.1, 24.29], [6.62, 7.55, 25.2], [8.86, 8.97, 25.56], [-2.1, 7.3, 2.48], [-4.35, 5.86, 3.2], [-2.1, 9.69, 3.84], [-4.34, 8.27, 4.56], [-2.1, 6.83, 5.21], [-4.34, 5.4, 5.89], [-2.1, 9.23, 6.58], [-4.34, 7.81, 7.26], [-2.11, 6.37, 7.93], [-4.35, 10.22, 8.64], [-2.14, 8.79, 9.34], [-4.36, 7.37, 9.94], [-2.12, 5.9, 10.64], [-2.17, 8.3, 12.1], [-4.4, 6.81, 12.47], [-0.08, 9.38, 13.72], [-2.35, 5.59, 14.11], [-0.16, 6.98, 15.0], [-2.37, 8.43, 15.56], [-0.14, 9.86, 16.27], [-2.39, 6.04, 16.92], [-0.14, 7.47, 17.61], [-2.39, 8.92, 18.27], [-0.15, 10.35, 18.95], [-2.39, 6.53, 19.63], [-0.15, 7.97, 20.31], [-2.39, 9.41, 20.99], [-0.15, 5.6, 21.64], [-2.39, 7.03, 22.36], [-0.14, 8.47, 22.99], [-2.39, 9.91, 23.72], [2.39, 2.04, 2.48], [0.13, 0.61, 3.2], [2.39, 4.43, 3.84], [0.14, 3.01, 4.55], [2.38, 1.58, 5.21], [0.14, 0.14, 5.88], [2.39, 3.98, 6.57], [0.15, 2.54, 7.24], [2.38, 1.12, 7.93], [0.12, 4.92, 8.56], [2.4, 3.53, 9.33], [0.14, 2.05, 9.89], [2.38, 0.63, 10.65], [0.08, 4.42, 11.19], [2.27, 3.05, 12.07], [0.06, 1.55, 12.42], [4.39, 3.88, 13.73], [2.11, 0.3, 14.1], [4.33, 1.67, 15.05], [2.07, 3.16, 15.54], [4.34, 4.63, 16.25], [2.09, 0.78, 16.91], [4.33, 2.22, 17.63], [2.09, 3.66, 18.26], [4.33, 5.1, 18.93], [2.09, 1.28, 19.63], [4.33, 2.72, 20.31], [2.1, 4.16, 20.98], [4.33, 0.34, 21.64], [2.09, 1.77, 22.36], [4.34, 3.21, 22.99], [2.09, 4.65, 23.72], [2.39, 7.3, 2.48], [0.14, 5.86, 3.2], [2.39, 9.69, 3.84], [0.14, 8.27, 4.55], [2.38, 6.83, 5.21], [0.14, 5.4, 5.88], [2.38, 9.23, 6.57], [0.13, 7.8, 7.24], [2.38, 6.37, 7.92], [0.15, 10.18, 8.57], [2.39, 8.76, 9.31], [0.11, 7.32, 9.91], [2.3, 5.93, 10.63], [0.18, 9.67, 11.2], [2.43, 8.07, 12.23], [0.06, 6.81, 12.46], [4.38, 9.42, 13.68], [2.15, 5.49, 13.94], [4.35, 6.92, 14.69], [2.13, 8.39, 15.48], [4.34, 9.83, 16.26], [2.11, 6.04, 16.85], [4.33, 7.46, 17.56], [2.1, 8.9, 18.25], [4.33, 10.34, 18.95], [2.1, 6.53, 19.62], [4.33, 7.97, 20.29], [2.1, 9.41, 20.99], [4.33, 5.6, 21.64], [2.09, 7.02, 22.35], [4.34, 8.46, 22.99], [2.09, 9.9, 23.72], [6.87, 7.29, 2.48], [4.62, 5.86, 3.21], [6.87, 9.69, 3.84], [4.62, 8.26, 4.55], [6.86, 6.83, 5.22], [4.62, 5.4, 5.9], [6.86, 9.23, 6.57], [4.62, 7.8, 7.25], [6.86, 6.37, 7.92], [4.61, 10.2, 8.58], [6.85, 8.76, 9.31], [4.62, 7.35, 9.96], [6.9, 5.93, 10.68], [4.63, 9.73, 11.19], [6.54, 7.96, 12.56], [4.59, 5.28, 11.72], [8.79, 9.36, 13.7], [6.6, 5.54, 14.03], [8.81, 6.98, 14.98], [6.55, 8.4, 15.53], [8.82, 9.86, 16.26], [6.56, 6.04, 16.87], [8.81, 7.47, 17.61], [6.57, 8.9, 18.26], [8.82, 10.35, 18.94], [6.57, 6.53, 19.62], [8.81, 7.97, 20.31], [6.58, 9.41, 20.99], [8.82, 5.6, 21.64], [6.57, 7.03, 22.36], [8.82, 8.47, 22.99], [6.58, 9.9, 23.72]]}, "run_times": ["search for forms and paths on the learned potential PET-MAD, 3 runs (129 to 153 atoms): 28 to 3,643 s each on 16 vCPUs (AMD EPYC, Intel Xeon).", "r²SCAN relaxations of forms, paths and saddles in the DFT code, 63 runs (127 to 153 atoms): 114 to 5,927 s each on 8 vCPUs (AMD EPYC, Intel Xeon).", "search for forms and paths on the learned potential PET-MAD, 24 runs (127 to 153 atoms): 3 to 5,157 s each on 8 vCPUs (AMD EPYC, AMD EPYC 9755, Intel Xeon).", "r²SCAN single point, with a search for lower electronic states, in the DFT code, 29 runs (129 to 153 atoms): 31 to 56 s each on one H100.", "r²SCAN single point, with a search for lower electronic states, in the DFT code, 4 runs (128 to 152 atoms): 241 to 797 s each on 16 vCPUs (AMD EPYC).", "PBEsol stresses of the perfect crystal, for its lattice, in the DFT code (1 atoms): 4 s on 16 vCPUs (AMD EPYC).", "PBEsol single point, with a search for lower electronic states, in the DFT code, 12 runs (129 to 153 atoms): 17 to 36 s each on one H100.", "RPBE stresses of the perfect crystal, for its lattice, in the DFT code (1 atoms): 5 s on 16 vCPUs (AMD EPYC).", "RPBE single point, with a search for lower electronic states, in the DFT code, 13 runs (127 to 153 atoms): 14 to 41 s each on one H100.", "PBEsol single point, with a search for lower electronic states, in the DFT code, 2 runs (128 to 152 atoms): 88 to 330 s each on 16 vCPUs (AMD EPYC, AMD EPYC 9R45).", "RPBE single point, with a search for lower electronic states, in the DFT code, 2 runs (128 to 152 atoms): 81 to 673 s each on 16 vCPUs (AMD EPYC, Intel Xeon 6975P-C).", "r²SCAN single point, with a search for lower electronic states, in the DFT code, 4 runs (127 to 129 atoms): 28 to 35 s each on one H200.", "PBEsol single point, with a search for lower electronic states, in the DFT code, 3 runs (127 to 129 atoms): 13 to 17 s each on one H200.", "r²SCAN relaxations of forms, paths and saddles in the DFT code, 8 runs (129 atoms): 10 to 138 s each on one H100.", "force constants on the learned potential PET-MAD, from which DFT's optimiser starts, 3 runs (129 atoms): 36 to 66 s each on 8 vCPUs (AMD EPYC 9755).", "RPBE single point, with a search for lower electronic states, in the DFT code, 2 runs (129 atoms): 13 to 16 s each on one H200."]}